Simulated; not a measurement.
{"formula": "Y2RhSn4", "space_group": "Amm2", "property": "Bader charges", "method": {"name": "r²SCAN, with Bader's analysis of the density", "program": "our DFT code", "known_error": "In our tests on over 100 crystals, our DFT code's and VASP's mean charges of an element differed by 0.01 e in the median, and by about 0.3 e at most, in perchlorates, where our DFT code's match a calculation with all the electrons."}, "notes": ["Sites are numbered by element in the order of the structure's list, and are given only where an element's atoms differ by 0.05 e or more.", "A Bader charge is not an oxidation state: in a salt it's usually smaller, and in an alloy it also counts how the atoms share the space.", "Our own script averages the atoms' charges, and gives any maximum of the density on a bond between two like atoms of a non-metal or metalloid to those atoms.", "Electrons between the atoms, as in an electride, count as an atom's unless the density has a maximum there.", "The values leave out spin–orbit coupling."], "structure": {"cell": {"a": 4.458, "b": 4.471, "c": 17.355}, "sites": [["Y", "2a", 0, 0, 0], ["Y", "2b", 0.5, 0, 0.2128], ["Rh", "2a", 0, 0, 0.7924], ["Sn", "2a", 0, 0, 0.3681], ["Sn", "2a", 0, 0, 0.6466], ["Sn", "2b", 0.5, 0, 0.5376], ["Sn", "2b", 0.5, 0, 0.8678]], "relaxed_in": "r²SCAN", "starting_structure": "a guess, made by putting other elements into a structure that a learned potential had relaxed, and scaling its cell"}, "values": {"mean_charges_e": {"Y": 1.63, "Rh": -1.23, "Sn": -0.51}, "charges_of_unlike_sites_e": {"Y1": 1.55, "Y2": 1.71, "Sn1": -0.21, "Sn2": -0.85, "Sn3": -0.77, "Sn4": -0.19}, "mean_basin_volumes_Å3": {"Y": 17.7, "Rh": 22.9, "Sn": 28.7}}, "ground_state": {"method": "r²SCAN", "program": "our DFT code", "energy_above_hull_meV_per_atom": 64, "magnetic_order": "none"}, "run_times": {"this_property": ["Our DFT code, r²SCAN single point with Bader charges (7 atoms, 512 k-points): 30 s on 4 vCPUs (AMD EPYC)."]}}